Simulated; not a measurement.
{"series": "Adsorption of the compounds MMe3 on chlorinated α-Al₂O₃(0001), with 5.1 terminal Cl and 5.1 bridging OH per nm²", "what_changes": "the central atom M", "about": "These values are gathered from the members' own records, and the series may have further members that aren't given here. A pair of members is compared in the methods that have both. The methods disagree on it if two put it in opposite orders, each by more than any stated margin, and it's otherwise too close to tell if one is within that margin. Signs are counted likewise. A percentage is null where the mean size is within the margin. Agreement between methods doesn't show that they're right.", "quantities": [{"quantity": "adsorption energy, in eV", "methods_and_checks": ["Plane-wave PAW DFT, with one adsorbate in a periodic slab's cell. A learned potential proposed the poses, r²SCAN+rVV10 relaxed the best, and the other functionals took its lowest structure, which they relaxed again on metals and left as it was elsewhere, so another form may be lower in them. Each value is for the lowest structure found in which the adsorbate stays whole, counted from the clean slab and the free adsorbate, and is negative for binding. A member that reacted in every start, or in effect in its lowest structure, is missing. Reactions weren't searched for and no barrier was calculated, so a member with no remark on a lower product may be only metastable too. Members can also differ in their cell, as each one's coverage shows, and unlike surfaces in their slab's thickness and in how fully they're ended."], "members": [{"member": "AlMe3", "note": "0.7 per nm²; Al partly bonded to the surface's Cl at 2.64 Å; counted from the monomer, though its vapour can be largely dimers; the search also met a lower product of a reaction, at -0.91 eV in r²SCAN+rVV10; its class is unchecked against measurements", "r²SCAN+rVV10": -0.54, "rev-vdW-DF2": -0.44, "RPBE-D3": -0.41, "HSE06-D3": -0.61, "ωB97M-V": -0.57}, {"member": "GaMe3", "note": "0.7 per nm²; Ga partly bonded to the surface's Cl at 2.83 Å; its class is unchecked against measurements", "r²SCAN+rVV10": -0.46, "rev-vdW-DF2": -0.35, "RPBE-D3": -0.33, "HSE06-D3": -0.5, "ωB97M-V": -0.47}, {"member": "InMe3", "note": "0.7 per nm²; In partly bonded to the surface's Cl at 2.98 Å; the search also met a lower product of a reaction, at -1.01 eV in r²SCAN+rVV10; its class is unchecked against measurements", "r²SCAN+rVV10": -0.53, "rev-vdW-DF2": -0.41, "RPBE-D3": -0.38, "HSE06-D3": -0.58, "ωB97M-V": -0.52}], "agreement": {"margin": 0.05, "all methods": {"on_each_member's_sign": {"agree": 3, "disagree": 0}, "on_each_pair's_order": {"agree": 1, "disagree": 0, "too_close_to_tell": 2}}, "rev-vdW-DF2 against r²SCAN+rVV10": {"on_each_member's_sign": {"agree": 3, "disagree": 0}, "on_each_pair's_order": {"agree": 2, "disagree": 0, "too_close_to_tell": 1}, "mean_difference": 0.11, "mean_absolute_difference_as_percent_of_the_mean_size": 21.6, "mean_absolute_difference_in_changes_between_members_as_percent_of_their_mean_size": 25.0}, "RPBE-D3 against r²SCAN+rVV10": {"on_each_member's_sign": {"agree": 3, "disagree": 0}, "on_each_pair's_order": {"agree": 1, "disagree": 0, "too_close_to_tell": 2}, "mean_difference": 0.137, "mean_absolute_difference_as_percent_of_the_mean_size": 26.8, "mean_absolute_difference_in_changes_between_members_as_percent_of_their_mean_size": 25.0}, "HSE06-D3 against r²SCAN+rVV10": {"on_each_member's_sign": {"agree": 3, "disagree": 0}, "on_each_pair's_order": {"agree": 2, "disagree": 0, "too_close_to_tell": 1}, "mean_difference": -0.0533, "mean_absolute_difference_as_percent_of_the_mean_size": 10.5, "mean_absolute_difference_in_changes_between_members_as_percent_of_their_mean_size": 37.5}, "ωB97M-V against r²SCAN+rVV10": {"on_each_member's_sign": {"agree": 3, "disagree": 0}, "on_each_pair's_order": {"agree": 1, "disagree": 0, "too_close_to_tell": 2}, "mean_difference": -0.01, "mean_absolute_difference_as_percent_of_the_mean_size": 3.3, "mean_absolute_difference_in_changes_between_members_as_percent_of_their_mean_size": 50.0}}}]}